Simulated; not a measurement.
{"formula": "Bi2CmO4Br", "space_group": "P4/mmm", "property": "orbital make-up of the electronic states", "method": {"name": "r²SCAN, with Löwdin's projections of the states", "program": "our DFT code", "known_error": "In our tests on 61 crystals, our DFT code and VASP agreed within 0.05 eV on a centre and 1 point on a share nine times in ten, but another choice of orbitals often changes a share by 10 to 60% of itself, and typically moves a centre by 0.1 eV, or by 0.3 for an early metal's d and 0.7 for a metal's p."}, "notes": ["Our DFT code projects the states on free atoms' orbitals, made orthogonal by Löwdin's method, and our own script averages over energy, so counts and shares are approximate.", "A shell's centre is the mean energy of the middle 80% of its filled states, over all its element's atoms, and its marks are the means around their 10% and 90% points. Its count includes its share of the bonds, so a formally empty shell has one too.", "What a shell has below the lowest energy that is counted, as in the 2s bands of N, O and F, is left out, so its count can be short.", "Energies are from the valence-band top, and states are counted down to −12 eV, or −17 for Bi 6s. A shell may have gaps between its marks, so its centre is a mean and needn't be a level. Weight in a distant band can pull a mark far out, and the centre too.", "In reality the 5f states of Cm are much changed by spin–orbit coupling and by correlation, which are left out, so their figures are only a rough guide.", "The shares of the highest filled and the lowest empty state are means over any states that are degenerate with them. Those within 0.3 eV can differ, since a flatter band nearby can outweigh that state.", "The rest of the states lies in shells that aren't named, such as most elements' outer s, or in no orbital, as between the atoms. Most metals' empty p shells aren't projected on, so their neighbours' counts and shares take in part of that weight.", "The d shell of Cm is wide enough to take in part of the neighbours' states, so its weight in the filled states can be too high.", "These states are calculated without spin–orbit coupling, which would split Bi 6p and Br 4p, and could mix or swap the make-up of the band edges.", "The remaining notes are on the crystal's structure and ground state.", "Nearly all the compounds of Cm from which the hull is built are copies of like elements' compounds, so a missing competing phase is likelier than usual.", "The ground state's two gaps alone don't show whether spin–orbit coupling has inverted the bands.", "With spin–orbit coupling a gap in r²SCAN is usually too narrow, unless the bands are inverted, so it needn't be nearer the real one than the gap without.", "r²SCAN can choose the wrong magnetic order, or give one to a crystal that really has none."], "values": {"filled_shells": {"Bi 6s": {"electrons_per_atom": 1.7, "centre_eV": -9.37, "lower_mark_eV": -11.1, "upper_mark_eV": -2.4}, "Bi 6p": {"electrons_per_atom": 1.4, "centre_eV": -4.44, "lower_mark_eV": -5.5, "upper_mark_eV": -2.2}, "Cm 6d": {"electrons_per_atom": 1.1, "centre_eV": -3.98, "lower_mark_eV": -6.1, "upper_mark_eV": -2.3}, "Cm 5f": {"electrons_per_atom": 7.1, "centre_eV": -1.23, "lower_mark_eV": -2.6, "upper_mark_eV": -0.6}, "O 2p": {"electrons_per_atom": 4.9, "centre_eV": -3.38, "lower_mark_eV": -5.7, "upper_mark_eV": -1.7}, "Br 4p": {"electrons_per_atom": 5.6, "centre_eV": -2.63, "lower_mark_eV": -4.4, "upper_mark_eV": -1.9}}, "shares_within_0.3_eV_of_the_valence_band_top_percent": {"Cm 5f": 61, "O 2p": 35, "Bi 6p": 1, "Cm 6d": 1, "Br 4p": 1, "the rest": 2}, "shares_within_0.3_eV_of_the_conduction_band_bottom_percent": {"Bi 6p": 74, "Cm 6d": 3, "O 2p": 3, "Bi 6s": 3, "Br 4p": 2, "the rest": 14}, "shares_of_the_highest_filled_state_percent": {"Cm 5f": 56, "O 2p": 43, "the rest": 1}, "shares_of_the_lowest_empty_state_percent": {"Bi 6p": 77, "Cm 6d": 3, "Bi 6s": 3, "O 2p": 1, "the rest": 15}}, "structure": {"cell": {"a": 3.932, "c": 9.347}, "sites": [["Bi", "2g", 0, 0, 0.2716], ["Cm", "1c", 0.5, 0.5, 0], ["O", "4i", 0, 0.5, 0.156], ["Br", "1d", 0.5, 0.5, 0.5]], "relaxed_in": "r²SCAN", "starting_structure": "a guess, made by putting other elements into another crystal's structure, with its cell estimated from like compounds, by learned potentials and a fit to DFT's volumes"}, "ground_state": {"method": "r²SCAN", "program": "our DFT code", "energy_above_hull_meV_per_atom": 0, "magnetic_order": "antiferromagnetic"}, "notes_on_the_results": {"notes": ["The remaining notes are on the crystal's structure and ground state.", "At its size, the gap in r²SCAN is typically 20 to 40% too narrow, by our tests, and can be under half the real one."]}, "run_times": {"this_property": ["Our DFT code, r²SCAN single point with density of states (16 atoms, 6×6×6 k-mesh, 11×11×11 k-mesh for the density of states, spin-polarised): 1.7 min on 16 vCPUs (Intel Xeon)."]}}